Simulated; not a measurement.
{"material": "amorphous Si₈₈Ti₇Y₅ oxide", "family": "silicate, aluminate and oxynitride glasses", "design": {"Al": 0, "Mg": 0, "Sr": 0, "La": 0, "Y": 5, "Sc": 0, "Ta": 0, "Ti": 7, "nitrogen": 0}, "nominal_atomic_percent": {"Si": 29.58, "Ti": 2.35, "Y": 1.68, "O": 66.39}, "method": "One small cell of this glass, which a learned potential quenched from the melt. r²SCAN in the DFT code relaxed the atoms without spin, in a cell whose volume the potential had set, and HSE06 was run on the result. A gap lies between a cell's highest filled and lowest empty levels at Γ, so tail and defect states count. The formation energy is from the elements' crystals and O₂ and N₂ molecules, with no correction. The quench is many orders of magnitude faster than any real melt's, and the glass has no hydrogen or pores, so a deposited film may be denser or lighter. This composition may crystallise or unmix when it is really melted.", "check_against_measurements": "None of these values has been checked against measurements.", "atoms_in_the_cell": {"O": 53, "Si": 23, "Ti": 2, "Y": 2}, "shows_crystalline_order": false, "formation_energy_ev_per_atom": -3.009, "r2scan_gap_ev": 4.564, "hse06_gap_ev": 5.921, "relaxation": {"converged": true, "steps": 7, "energy_change_ev": -0.129, "largest_force_left_ev_per_angstrom": 0.049}, "structure_from_the_learned_potential": {"cubic_cell_side_angstrom": 10.704, "positions_angstrom": {"O": [[1.728, 9.765, 8.579], [7.895, 7.057, 9.731], [7.978, 5.606, 7.452], [6.629, 0.92, 9.862], [7.51, 5.667, 1.202], [5.778, 4.965, 4.924], [2.162, 2.389, 5.359], [2.795, 10.096, 1.404], [7.493, 3.434, 3.602], [5.842, 0.555, 7.358], [10.036, 4.876, 9.082], [1.328, 7.03, 8.417], [3.952, 1.856, 1.115], [2.968, 8.181, 10.183], [6.178, 8.269, 8.148], [10.42, 7.229, 3.343], [1.762, 5.277, 4.044], [4.847, 3.156, 3.29], [1.15, 7.98, 1.309], [6.251, 0.071, 4.797], [5.954, 3.533, 0.902], [9.136, 7.806, 1.171], [5.233, 7.27, 5.938], [7.707, 6.8, 5.118], [5.787, 7.006, 3.355], [1.43, 3.997, 7.313], [2.299, 1.533, 7.825], [4.082, 0.201, 9.245], [6.404, 7.988, 1.011], [5.273, 9.534, 2.782], [9.152, 1.131, 8.853], [1.673, 1.757, 2.243], [7.531, 4.212, 9.691], [4.847, 5.954, 8.291], [3.578, 8.185, 7.634], [8.217, 0.974, 6.314], [6.252, 1.224, 2.33], [8.631, 3.336, 1.295], [8.702, 8.016, 7.312], [9.33, 1.527, 3.009], [10.107, 6.106, 5.903], [10.675, 1.805, 6.743], [3.795, 7.683, 1.807], [8.144, 9.552, 9.365], [6.086, 2.489, 5.606], [8.792, 0.442, 0.647], [2.35, 4.724, 9.872], [8.619, 3.231, 7.498], [10.056, 4.077, 3.481], [10.35, 9.8, 2.381], [7.878, 10.036, 2.88], [1.872, 1.064, 10.356], [4.954, 2.645, 8.757]], "Si": [[7.469, 4.183, 0.599], [7.713, 8.224, 8.603], [6.128, 6.537, 4.843], [5.315, 8.03, 2.224], [8.587, 4.506, 8.463], [9.12, 0.13, 2.197], [10.434, 8.207, 2.061], [2.512, 0.976, 1.143], [2.646, 8.52, 1.017], [7.759, 7.174, 0.633], [2.491, 0.452, 8.98], [6.099, 3.511, 4.388], [5.261, 2.38, 1.865], [8.161, 0.356, 9.876], [4.966, 7.359, 7.541], [8.673, 6.65, 6.418], [6.614, 1.015, 6.042], [8.924, 3.087, 2.888], [2.362, 8.258, 8.681], [1.475, 2.444, 6.791], [9.202, 1.748, 7.354], [5.371, 1.11, 8.81], [6.409, 10.56, 3.221]], "Ti": [[0.073, 5.674, 4.218], [1.129, 5.187, 8.682]], "Y": [[2.359, 3.267, 3.546], [4.478, 4.414, 9.633]]}}, "structure_relaxed_by_dft": {"cubic_cell_side_angstrom": 10.704, "positions_angstrom": {"O": [[1.737, 9.806, 8.587], [7.839, 7.044, 9.713], [7.934, 5.591, 7.453], [6.638, 0.905, 9.874], [7.554, 5.662, 1.192], [5.755, 4.951, 4.934], [2.141, 2.422, 5.391], [2.797, 10.094, 1.379], [7.509, 3.406, 3.634], [5.875, 0.542, 7.377], [10.005, 4.95, 9.136], [1.342, 7.065, 8.379], [3.969, 1.853, 1.129], [2.982, 8.173, 10.153], [6.17, 8.289, 8.108], [10.386, 7.202, 3.297], [1.678, 5.278, 4.088], [4.854, 3.139, 3.299], [1.177, 7.962, 1.298], [6.296, 0.076, 4.811], [5.948, 3.548, 0.918], [9.162, 7.813, 1.115], [5.206, 7.282, 5.908], [7.693, 6.761, 5.119], [5.779, 6.973, 3.345], [1.35, 4.019, 7.337], [2.354, 1.598, 7.85], [4.096, 0.201, 9.24], [6.433, 7.978, 1.038], [5.294, 9.529, 2.81], [9.153, 1.112, 8.865], [1.684, 1.737, 2.259], [7.499, 4.205, 9.69], [4.828, 6.001, 8.261], [3.577, 8.255, 7.605], [8.23, 1.016, 6.324], [6.271, 1.215, 2.34], [8.609, 3.294, 1.293], [8.694, 7.987, 7.302], [9.338, 1.499, 3.005], [10.085, 6.059, 5.92], [10.698, 1.769, 6.782], [3.817, 7.687, 1.78], [8.138, 9.524, 9.36], [6.07, 2.492, 5.64], [8.792, 0.405, 0.649], [2.321, 4.761, 9.842], [8.673, 3.246, 7.54], [10.062, 4.039, 3.453], [10.379, 9.786, 2.349], [7.899, 10.007, 2.882], [1.903, 1.102, 10.359], [4.987, 2.643, 8.77]], "Si": [[7.47, 4.171, 0.596], [7.701, 8.207, 8.577], [6.114, 6.524, 4.847], [5.326, 8.03, 2.23], [8.586, 4.533, 8.49], [9.136, 0.102, 2.195], [10.455, 8.19, 2.029], [2.516, 0.98, 1.146], [2.663, 8.523, 0.983], [7.777, 7.169, 0.613], [2.507, 0.482, 8.98], [6.098, 3.498, 4.408], [5.278, 2.376, 1.872], [8.163, 0.331, 9.872], [4.943, 7.407, 7.507], [8.658, 6.617, 6.423], [6.634, 1.028, 6.063], [8.922, 3.056, 2.881], [2.356, 8.294, 8.654], [1.463, 2.472, 6.831], [9.22, 1.75, 7.382], [5.385, 1.104, 8.821], [6.437, 10.558, 3.235]], "Ti": [[0.004, 5.664, 4.209], [1.096, 5.241, 8.676]], "Y": [[2.321, 3.273, 3.582], [4.444, 4.449, 9.56]]}}, "run_times": ["a learned potential's quench at 7 K/ps in LAMMPS, 4 melts to a run, 4 runs (399 to 401 atoms): 3,579 to 3,643 s each on 4 vCPUs (AMD EPYC).", "a learned potential's quench of 6 small cells in LAMMPS (80 atoms): 177 s on 4 vCPUs (AMD EPYC).", "r²SCAN relaxation, 6 runs (80 atoms): 39 to 77 s each on 16 vCPUs (AMD EPYC, Intel Xeon).", "r²SCAN single point, 6 runs (80 atoms): 6 to 13 s each on 16 vCPUs (AMD EPYC, Intel Xeon).", "HSE06 single point, 6 runs (80 atoms): 13 to 30 s each on 16 vCPUs (AMD EPYC, Intel Xeon)."]}